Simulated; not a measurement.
{"series": "Adsorption of compounds of W on fluorinated monoclinic ZrO₂(-111), with 18.0 F per nm²", "what_changes": "the ligands", "about": "These values are gathered from the members' own records, and the series may have further members that aren't given here. A pair of members is compared in the methods that have both. The methods disagree on it if two put it in opposite orders, each by more than any stated margin, and it's otherwise too close to tell if one is within that margin. Signs are counted likewise. A percentage is null where the mean size is within the margin. Agreement between methods doesn't show that they're right.", "quantities": [{"quantity": "adsorption energy, in eV", "methods_and_checks": ["Plane-wave PAW DFT, with one adsorbate in a periodic slab's cell. A learned potential proposed the poses, r²SCAN+rVV10 relaxed the best, and the other functionals took its lowest structure, which they relaxed again on metals and left as it was elsewhere, so another form may be lower in them. Each value is for the lowest structure found in which the adsorbate stays whole, counted from the clean slab and the free adsorbate, and is negative for binding. A member that reacted in every start, or in effect in its lowest structure, is missing. Reactions weren't searched for and no barrier was calculated, so a member with no remark on a lower product may be only metastable too. Members can also differ in their cell, as each one's coverage shows, and unlike surfaces in their slab's thickness and in how fully they're ended."], "members": [{"member": "WCl5", "note": "0.8 per nm²; Cl bonded to the surface's Zr at 2.53 Å, with 2 Zr–O and 2 Zr–F bonds of the slab opened; counted from a metastable form of the clean slab; its class is unchecked against measurements", "r²SCAN+rVV10": -1.11, "rev-vdW-DF2": -0.89, "RPBE-D3": -0.9, "HSE06-D3": -1.25, "ωB97M-V": -1.19}, {"member": "WF6", "note": "0.8 per nm²; F bonded to the surface's Zr at 2.47 Å; counted from a metastable form of the clean slab; its class is unchecked against measurements", "r²SCAN+rVV10": -0.51, "rev-vdW-DF2": -0.28, "RPBE-D3": -0.18, "HSE06-D3": -0.53, "ωB97M-V": -0.51}, {"member": "W(CO)6", "note": "0.8 per nm²; O bonded to the surface's Zr at 2.48 Å, with 1 Zr–F bond of the slab opened; counted from a metastable form of the clean slab; its class is unchecked against measurements", "r²SCAN+rVV10": -0.69, "rev-vdW-DF2": -0.48, "RPBE-D3": -0.38, "HSE06-D3": -0.84, "ωB97M-V": -0.74}], "agreement": {"margin": 0.05, "all methods": {"on_each_member's_sign": {"agree": 3, "disagree": 0}, "on_each_pair's_order": {"agree": 3, "disagree": 0}}, "rev-vdW-DF2 against r²SCAN+rVV10": {"on_each_member's_sign": {"agree": 3, "disagree": 0}, "on_each_pair's_order": {"agree": 3, "disagree": 0}, "mean_difference": 0.22, "mean_absolute_difference_as_percent_of_the_mean_size": 28.6, "mean_absolute_difference_in_changes_between_members_as_percent_of_their_mean_size": 3.3}, "RPBE-D3 against r²SCAN+rVV10": {"on_each_member's_sign": {"agree": 3, "disagree": 0}, "on_each_pair's_order": {"agree": 3, "disagree": 0}, "mean_difference": 0.283, "mean_absolute_difference_as_percent_of_the_mean_size": 36.8, "mean_absolute_difference_in_changes_between_members_as_percent_of_their_mean_size": 20.0}, "HSE06-D3 against r²SCAN+rVV10": {"on_each_member's_sign": {"agree": 3, "disagree": 0}, "on_each_pair's_order": {"agree": 3, "disagree": 0}, "mean_difference": -0.103, "mean_absolute_difference_as_percent_of_the_mean_size": 13.4, "mean_absolute_difference_in_changes_between_members_as_percent_of_their_mean_size": 21.7}, "ωB97M-V against r²SCAN+rVV10": {"on_each_member's_sign": {"agree": 3, "disagree": 0}, "on_each_pair's_order": {"agree": 3, "disagree": 0}, "mean_difference": -0.0433, "mean_absolute_difference_as_percent_of_the_mean_size": 5.6, "mean_absolute_difference_in_changes_between_members_as_percent_of_their_mean_size": 13.3}}}]}